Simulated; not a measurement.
{"formula": "Zr2Mn3Ru", "space_group": "P6_3/mmc", "property": "magnetic ground state among collinear orders", "method": {"name": "r²SCAN", "program": "dft", "known_error": "On metals of V to Ni other than oxides and halides in our tests, it told rightly whether a magnet has a net moment or is an antiferromagnet in 82 of 96, made strong magnets' net moments 14% too large on average, and gave moments to 13 of 22 that have no magnetic order. Its competing phases and elements may have used any of our builds. Put on one zero, their energies agreed within 0.13 meV per atom in nine of ten, but about one magnetic run in fifty ended in another state."}, "notes": ["The moments are spins alone, and a site's is that within a sphere whose radius is about 0.4 of its atom's shortest bond.", "Plain r²SCAN's moments in the antiferromagnetic metals that we tested were about right where the measured ones are large, but 1 to 2 μB too high where those are about 2 μB or less. Plain r²SCAN also gives moments, small or large, to many metals that have no magnetic order.", "r²SCAN's large moments on Mn made several metals' volumes over 5% too large in our tests."], "caution": "Some of these results are doubtful; see the notes after them.", "values": {"magnetic_order": "antiferromagnetic", "kind_of_order_is_decided_in_this_method": true, "net_moment_μB_per_formula_unit": 0.0, "site_moments_μB": {"Zr": [0.03, -0.03], "Mn": [3.18, -3.18]}, "list_of_orders": [{"order": "spins opposed in 2/3 of the Mn–Mn pairs at 2.60 Å, none at 2.65 Å, 2/3 at 4.54 Å, 1/3 at 5.14 Å and all at 5.17 Å", "energy_meV_per_magnetic_atom": -19.6}, {"order": "the ground state's order (spins opposed in 2/3 of the Mn–Mn pairs at 2.60 Å, 2/3 at 2.65 Å, 1/3 at 4.54 Å, 2/3 at 5.14 Å and none at 5.17 Å)", "energy_meV_per_magnetic_atom": -14.5}, {"order": "spins opposed in 2/3 of the Mn–Mn pairs at 2.60 Å, 2/3 at 2.65 Å, 2/3 at 4.54 Å, none at 5.14 Å and none at 5.17 Å", "energy_meV_per_magnetic_atom": -12.7}, {"order": "spins opposed in 1/3 of the Mn–Mn pairs at 2.60 Å, 1/3 at 2.65 Å, 1/3 at 4.54 Å, 1/3 at 5.14 Å and 1/3 at 5.17 Å", "energy_meV_per_magnetic_atom": -5.3}, {"order": "parallel spins on Mn with Zr opposed", "energy_meV_per_magnetic_atom": 0}]}, "structure": {"cell": {"a": 5.131, "c": 8.559}, "sites": [["Zr", "4f", "1/3", "2/3", 0.0617], ["Mn", "6h", 0.8316, 0.6632, 0.25], ["Ru", "2a", 0, 0, 0]], "relaxed_in": "r²SCAN", "starting_structure": "a guess, made by putting other elements into another crystal's structure, and relaxing or resizing it with learned potentials"}, "ground_state": {"method": "r²SCAN", "program": "dft", "energy_above_hull_meV_per_atom": 43}, "notes_on_the_results": {"notes": ["By their coarse meshes of k-points, the list's energies can be several meV off.", "Spins are opposed in 2/3 of the Mn–Mn pairs at 2.54 Å and in 2/3 at 2.59 Å.", "This is the lowest state found from 17 collinear starts. The list's distances and energies, per Mn, are from rougher runs with fewer k-points, on the structure relaxed from parallel spins. With the two compared states relaxed and with the full k-points, this state lies 59 meV per Mn below the state whose large Mn spins are parallel. The order that is lowest in the list ends 3.8 meV per Mn above this one. The list leaves out further states, from −2.5 up.", "By our own fit to the orders' energies, the couplings compete. So a non-collinear order, which this search leaves out, may be lower.", "In its magnetic order, a distortion strains the crystal by up to 0.9% and shifts atoms by up to 0.09 Å, which is averaged out in the structure that is given."]}}